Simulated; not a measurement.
{"material": "Pnma NiSi(111) on Fm-3m Xe(100)", "family": "metals on semiconductors and insulators", "design": {"substrate": "Xe", "film": "NiSi", "fit": 1}, "method": "One abrupt interface between two stoichiometric slabs in vacuum, at 0 K, with the film strained to the substrate. Indices are on the axes of each space group's standard setting. Each crystal was relaxed beforehand in r²SCAN+rVV10 in VASP. The learned potential PET-MAD ranked its faces and endings, and with D3 chose the arrangement, and but for magnetic metals and some other magnets set the film's thinning and inner displacements and each slab's far face, which DFT holds as they are. r²SCAN+rVV10 in our DFT code (PAW, 480 eV, dipole correction) relaxed up to 6 Å on each side of the interface, and the same atoms of each slab alone, for up to three pairs of endings. The values are those of the pair with the highest work of separation less the cost of its two cuts, which is the potential's less what the bare slabs gain in DFT. Band edges are those of the unstrained bulk crystals in HSE06, plus any spin–orbit shift from r²SCAN in VASP, lined up by the atoms' potentials in each slab's middle, and followed to the interface along any field there.", "check_against_measurements": {"summary": "The barriers were compared with published measurements on 249 pairs, whatever face was measured and with a pair's two barriers related by its measured gap, and were 0.45 eV off for electrons and 0.53 for holes (root mean square), with the largest misses on wide gaps. Their differences between two substrates under one metal beat predicting none, though for electrons only narrowly without the gaps of over 5 eV, but those between two metals on one substrate didn't: they were 0.44 eV off against 0.38, though 70% of those measured at 0.2 eV or more had the right sign. The works were compared with those of 62 pairs, mostly from liquid drops on ceramics or glass and then raised by 28% (the median by which the solid metals' calculated surface energies exceed their liquids' measured surface tensions), and were 0.76 J/m² too high on average, most of all on nitrides, SiC and diamond, and their differences were worse than predicting none (1.04 against 0.54 J/m²). The dipole is unchecked. Where two metals' barriers were calculated to differ by 0.65 eV or more, the measured difference was typically a third of that, so a ranking of metals is the calculation's, and may not hold in real contacts. The 25 electron barriers that were calculated at 0.6 eV or less, with 1.5 eV or more for holes, were 0.5 eV too low on average. About a fifth of the library was added after this comparison: most of its magnets, ordered alloys and semimetals, every crystal of over 24 atoms, and those with Pr, Nd or a noble gas. Eleven electron barriers with those metals, seven of them Cr's, were then 0.77 eV off, or 0.43 without Cr on BN, which was 2.2 eV too low. Three more were stopped unfinished.", "properties": {"electron barrier": {"bar": "missed, with an error in a change of substrate of 0.63 eV, against a bar of 0.40 and 1.31 for predicting no change", "least_change_taken_as_resolved": "0.65 eV"}, "hole barrier": {"bar": "missed, with an error in a change of substrate of 0.80 eV, against a bar of 0.40 and 1.71 for predicting no change", "least_change_taken_as_resolved": "0.8 eV"}}, "failed": {"a barrier's change between two metals on one substrate": "an error of 0.44 eV, against a bar of 0.40 and 0.38 for predicting no change", "work of separation": "an error in a change of 1.04 J/m², against a bar of 0.45 and 0.54 for predicting no change"}}, "known_limit": "Against measurements of liquid metals on crystals with a gap, this method's works of separation did worse than predicting no change. They are those of ideal, clean faces, and can be many times the measured ones, above all on diamond, SiC and nitrides. Our DFT code often warns that a k-mesh, which is shifted off Γ, lacks the crystal's symmetry. For 107 bulk crystals with that warning, the HSE06 gaps were within 0.1 eV of VASP's. Its effect on the slabs is untested.", "warnings": ["Nothing tests how far the two crystals would react in time, or whether this interface could be grown. Other faces, endings or oxygen contents can give very different values."], "substrate": {"formula": "Xe", "space_group": "Fm-3m", "lattice_lengths_A": [6.121, 6.121, 6.121], "face": "(100)", "cells_in_the_ending": 1, "outer_planes_before_relaxing": "Xe, Xe at 3.1 Å", "hse06_gap_eV": 6.97, "r2scan_rvv10_gap_without_spin_orbit_coupling_eV": 6.83, "spin_orbit_coupling_included": true, "bare_ionisation_energy_eV": 7.96, "bare_electron_affinity_eV": 0.99}, "film": {"formula": "NiSi", "space_group": "Pnma", "lattice_lengths_A": [5.109, 3.329, 5.567], "face": "(111)", "cells_in_the_ending": 1, "outer_planes_before_relaxing": "Ni, NiSi at 0.8 Å, NiSi₂ at 1.2 Å, Si at 1.5 Å (the cut goes through a plane of Ni₂, and leaves it partly filled, with Ni)", "on_the_relaxed_bare_face": "each element's outermost atom lies at a depth of 0.0 Å for Ni and 0.3 Å for Si", "note": "The lattice lengths are the unstrained crystal's, and the bare levels the strained film's.", "bare_work_function_eV": 4.79}, "fit": "3 cells of NiSi(111) on 6 of Xe(100), with [1-10] along [001], in 112.4 Å² and 156 atoms; the film is strained by +1.4% and −2.7% in the plane and +0.7% along its normal", "values": {"electron_barrier_eV": 3.2, "hole_barrier_eV": 3.77, "work_of_separation_J_per_m2": 0.22, "shortest_distance_across_A": 2.78, "interface_dipole_eV": 0.6}, "standard_errors": {"work_of_separation_J_per_m2": 0.04, "electron_barrier_eV": 0.3, "hole_barrier_eV": 0.3, "interface_dipole_eV": 0.16, "shortest_distance_across_A": 0.03}, "definitions": {"electron_barrier_eV": "The substrate's conduction edge less the Fermi level.", "hole_barrier_eV": "The Fermi level less the substrate's valence edge.", "work_of_separation_J_per_m2": "The energy to part the interface into two relaxed slabs, with the film still strained.", "shortest_distance_across_A": "The shortest distance between an atom of the substrate and one of the film.", "interface_dipole_eV": "How far joining raises the film's levels against the substrate's, from where a common vacuum level puts them.", "standard_errors": "Rough allowances for tied endings, a field in a slab, charge in r²SCAN's bands or a semimetal's gap on the k-mesh. They aren't statistical, and leave out the method's own error."}, "search": ["the learned potential PET-MAD, with D3's dispersion, relaxed 30 placings of 3 pairs of endings, and has a work of separation of 0.16 J/m² for this one", "NiSi ends, before relaxing and in one cell of its face, in Ni, NiSi at 0.8 Å, NiSi₂ at 1.2 Å, Si at 1.5 Å (the cut goes through a plane of Ni₂, and leaves it partly filled, with Ni)"], "other_endings": ["in the same DFT with NiSi ending in Ni₂, NiSi at 1.1 Å, NiSi₂ at 1.4 Å, Si at 1.8 Å, which ranks 0.02 J/m² behind: electron barrier 2.60 eV, hole barrier 4.37 eV, dipole +0.93 eV and work of separation 0.29 J/m², with a bare work function of 4.51 eV for NiSi and Ni–Xe nearest across (its joined cell's furthest atom, of Xe, moved 0.58 Å)", "in the same DFT with NiSi ending in NiSi, NiSi₂ at 0.4 Å, Si at 0.8 Å, Ni₂ at 1.6 Å, which ranks 0.14 J/m² behind: electron barrier 3.59 eV, hole barrier 3.38 eV, dipole +0.29 eV and work of separation 0.18 J/m², with a bare work function of 4.87 eV for NiSi and Ni–Xe nearest across (its joined cell's furthest atom, of Xe, moved 0.25 Å)", "another pair of endings ties with the first, in this ranking or in the potential's alone, so its values could have come first"], "bonding": "shortest distance across 2.78 Å (Ni–Xe, the film's atom first); contacts within 1.17 times their covalent radii and 0.7 Å of both atoms' shortest: Ni–Xe 0.9 per nm² at 2.78 Å", "structure": {"cell_A": [[4.328, 4.328, 0.0], [-12.984, 12.984, 0.0], [0.0, 0.0, 43.2]], "symbols": "Xe Xe Xe Xe Xe Xe Xe Xe Xe Xe Xe Xe Xe Xe Xe Xe Xe Xe Xe Xe Xe Xe Xe Xe Xe Xe Xe Xe Xe Xe Xe Xe Xe Xe Xe Xe Ni Si Ni Si Si Ni Si Ni Ni Si Ni Si Si Ni Si Ni Ni Si Ni Si Si Ni Si Ni Ni Si Ni Si Si Ni Si Ni Ni Si Ni Si Si Ni Si Ni Ni Si Ni Si Si Ni Si Ni Ni Si Ni Si Si Ni Si Ni Ni Si Ni Si Si Ni Si Ni Ni Si Ni Si Si Ni Si Ni Ni Si Ni Si Si Ni Si Ni Ni Si Ni Si Si Ni Si Ni Ni Si Ni Si Si Ni Si Ni Ni Si Ni Si Si Ni Si Ni Ni Si Ni Si Si Ni Si Ni Ni Si Ni Si Si Ni Si Ni", "substrate_atoms": 36, "positions_from_the_learned_potential_A": [[-6.52, 10.83, 6.52], [-4.34, 12.98, 9.68], [-6.49, 10.82, 12.8], [-8.66, 8.66, 15.86], [-6.52, 10.85, 19.08], [-4.58, 13.23, 22.38], [-6.52, 15.15, 6.52], [-8.67, 12.98, 9.68], [-10.82, 10.82, 12.8], [-8.66, 12.98, 15.86], [-10.81, 10.82, 18.96], [-8.76, 13.13, 22.11], [-2.19, 6.5, 6.52], [-0.01, 8.65, 9.68], [-2.16, 6.49, 12.8], [-4.33, 4.33, 15.86], [-2.18, 6.47, 19.03], [0.0, 8.57, 22.06], [-2.19, 10.83, 6.52], [-4.34, 8.65, 9.68], [-6.49, 6.49, 12.8], [-4.33, 8.66, 15.86], [-2.2, 10.85, 19.06], [-4.37, 8.7, 22.11], [2.14, 2.17, 6.52], [4.32, 4.32, 9.68], [2.16, 2.16, 12.8], [0.0, 0.0, 15.86], [2.16, 2.18, 18.92], [-12.92, 12.97, 21.92], [2.14, 6.5, 6.52], [-0.01, 4.32, 9.68], [-2.16, 2.16, 12.8], [0.0, 4.33, 15.86], [2.16, 6.49, 18.99], [0.13, 4.23, 22.19], [-3.99, 9.55, 36.68], [-2.19, 10.82, 36.38], [-6.34, 8.79, 36.06], [-1.39, 7.47, 36.03], [-2.55, 5.32, 36.15], [-4.71, 5.28, 35.76], [-4.35, 7.56, 35.65], [-2.61, 8.97, 34.81], [-3.61, 11.43, 34.61], [-6.17, 8.52, 33.86], [-3.05, 5.05, 33.68], [-5.26, 5.35, 33.5], [-1.95, 7.19, 33.46], [-4.17, 7.47, 33.29], [-3.96, 9.77, 33.09], [-6.52, 6.88, 32.35], [-0.26, 7.91, 32.08], [-2.83, 5.01, 31.38], [-2.61, 7.3, 31.17], [-4.81, 7.58, 31.01], [-1.52, 9.45, 30.96], [-3.73, 9.73, 30.8], [-0.62, 6.25, 30.59], [-6.07, 9.12, 29.88], [-4.14, 5.82, 29.61], [-2.38, 7.26, 28.88], [-2.15, 9.56, 28.67], [-4.37, 9.83, 28.52], [-5.4, 7.35, 28.47], [-0.4, 6.2, 28.29], [-0.17, 8.5, 28.1], [-2.73, 5.59, 27.37], [-3.72, 8.06, 27.16], [-1.98, 9.46, 26.31], [-5.97, 7.41, 26.21], [-0.92, 5.94, 25.83], [-4.95, 9.57, 25.96], [0.0, 8.22, 25.91], [-4.15, 6.21, 25.61], [-2.35, 7.48, 25.28], [-1.11, 3.78, 36.68], [0.7, 5.05, 36.38], [0.88, 7.35, 36.06], [1.5, 1.7, 36.03], [-8.32, 16.86, 36.15], [2.51, 3.84, 35.76], [-1.47, 1.79, 35.65], [0.27, 3.2, 34.81], [-0.73, 5.66, 34.61], [1.04, 7.08, 33.86], [-8.82, 16.6, 33.68], [1.95, 3.91, 33.5], [0.93, 1.42, 33.46], [-1.29, 1.7, 33.29], [-1.07, 4.0, 33.09], [0.69, 5.44, 32.35], [-10.36, 15.13, 32.08], [-8.6, 16.55, 31.38], [0.28, 1.53, 31.17], [2.4, 6.13, 31.01], [1.37, 3.68, 30.96], [-0.84, 3.95, 30.8], [-10.72, 13.46, 30.59], [-3.19, 3.35, 29.88], [3.08, 4.38, 29.61], [0.52, 1.48, 28.88], [0.73, 3.78, 28.67], [-1.49, 4.06, 28.51], [1.81, 5.9, 28.47], [-10.48, 13.41, 28.28], [2.72, 2.73, 28.1], [-8.49, 17.13, 27.36], [-0.84, 2.28, 27.16], [0.9, 3.68, 26.32], [1.25, 5.96, 26.21], [-11.0, 13.15, 25.82], [-2.06, 3.79, 25.95], [-10.09, 15.43, 25.9], [3.06, 4.75, 25.61], [0.53, 1.7, 25.28], [-6.88, 15.32, 36.68], [-9.4, 12.26, 36.38], [-9.22, 14.56, 36.06], [-8.6, 8.91, 36.03], [-5.43, 11.09, 36.15], [-7.59, 11.05, 35.76], [-7.24, 13.33, 35.65], [-9.83, 10.41, 34.81], [-10.82, 12.88, 34.61], [-9.06, 14.3, 33.86], [-5.94, 10.83, 33.68], [-8.15, 11.12, 33.5], [-4.84, 12.96, 33.46], [-7.06, 13.24, 33.29], [-11.17, 11.22, 33.09], [-9.41, 12.65, 32.35], [-7.47, 9.35, 32.08], [-5.71, 10.78, 31.38], [-5.49, 13.07, 31.17], [-7.7, 13.35, 31.01], [-8.73, 10.9, 30.96], [-10.94, 11.17, 30.8], [-3.5, 12.02, 30.59], [-8.95, 14.89, 29.87], [-7.02, 11.59, 29.62], [-5.27, 13.03, 28.89], [-9.36, 11.0, 28.67], [-7.25, 15.59, 28.49], [-8.26, 13.12, 28.46], [-7.61, 7.65, 28.29], [-7.39, 9.94, 28.11], [-5.62, 11.36, 27.4], [-6.58, 13.81, 27.12], [-9.18, 10.91, 26.3], [-8.83, 13.18, 26.2], [-3.83, 11.75, 25.88], [-7.82, 15.33, 25.92], [-7.2, 9.67, 25.91], [-7.0, 11.96, 25.58], [-5.24, 13.29, 25.17]], "relaxed_positions_A": [[-6.52, 10.83, 6.52], [-4.34, 12.98, 9.68], [-6.49, 10.82, 12.8], [-8.66, 8.66, 15.86], [-6.49, 10.84, 19.09], [-4.68, 13.23, 22.43], [-6.52, 15.15, 6.52], [-8.67, 12.98, 9.68], [-10.82, 10.82, 12.8], [-8.66, 12.98, 15.86], [-10.79, 10.81, 18.96], [-8.8, 13.09, 22.07], [-2.19, 6.5, 6.52], [-0.01, 8.65, 9.68], [-2.16, 6.49, 12.8], [-4.33, 4.33, 15.86], [-2.16, 6.47, 18.99], [0.02, 8.57, 21.99], [-2.19, 10.83, 6.52], [-4.34, 8.65, 9.68], [-6.49, 6.49, 12.8], [-4.33, 8.66, 15.86], [-2.17, 10.86, 19.05], [-4.28, 8.68, 22.15], [2.14, 2.17, 6.52], [4.32, 4.32, 9.68], [2.16, 2.16, 12.8], [0.0, 0.0, 15.86], [2.14, 2.19, 18.91], [-12.93, 12.96, 21.9], [2.14, 6.5, 6.52], [-0.01, 4.32, 9.68], [-2.16, 2.16, 12.8], [0.0, 4.33, 15.86], [2.14, 6.47, 18.97], [0.08, 4.18, 22.27], [-4.02, 9.54, 36.69], [-2.21, 10.82, 36.39], [-6.36, 8.79, 36.07], [-1.41, 7.47, 36.04], [-2.57, 5.32, 36.16], [-4.73, 5.27, 35.77], [-4.38, 7.56, 35.66], [-2.64, 8.97, 34.82], [-3.64, 11.43, 34.62], [-6.2, 8.52, 33.87], [-3.08, 5.05, 33.69], [-5.29, 5.35, 33.51], [-1.98, 7.18, 33.47], [-4.2, 7.47, 33.3], [-3.98, 9.77, 33.1], [-6.55, 6.88, 32.36], [-0.28, 7.91, 32.09], [-2.85, 5.0, 31.39], [-2.63, 7.3, 31.18], [-4.84, 7.57, 31.02], [-1.54, 9.45, 30.97], [-3.75, 9.72, 30.81], [-0.64, 6.24, 30.6], [-6.07, 9.11, 29.88], [-4.15, 5.81, 29.63], [-2.38, 7.25, 28.88], [-2.16, 9.56, 28.66], [-4.38, 9.84, 28.5], [-5.39, 7.34, 28.45], [-0.4, 6.21, 28.29], [-0.17, 8.5, 28.11], [-2.72, 5.59, 27.35], [-3.7, 8.06, 27.14], [-1.96, 9.46, 26.28], [-5.94, 7.42, 26.21], [-0.91, 5.98, 25.84], [-4.93, 9.56, 25.91], [0.01, 8.22, 25.93], [-4.15, 6.2, 25.56], [-2.36, 7.49, 25.21], [-1.13, 3.77, 36.69], [0.67, 5.05, 36.39], [0.85, 7.35, 36.07], [1.47, 1.7, 36.04], [-8.34, 16.86, 36.16], [2.48, 3.83, 35.77], [-1.49, 1.79, 35.66], [0.25, 3.19, 34.82], [-0.75, 5.66, 34.62], [1.02, 7.08, 33.87], [-8.85, 16.59, 33.69], [1.92, 3.91, 33.51], [0.91, 1.41, 33.47], [-1.31, 1.7, 33.3], [-1.1, 4.0, 33.1], [0.67, 5.43, 32.36], [-10.38, 15.12, 32.09], [-8.62, 16.55, 31.39], [0.25, 1.53, 31.18], [2.37, 6.13, 31.02], [1.35, 3.68, 30.97], [-0.87, 3.95, 30.81], [-10.74, 13.46, 30.6], [-3.19, 3.34, 29.88], [3.06, 4.37, 29.62], [0.51, 1.48, 28.88], [0.72, 3.78, 28.66], [-1.5, 4.06, 28.51], [1.81, 5.9, 28.45], [-10.49, 13.42, 28.29], [2.72, 2.73, 28.11], [-8.48, 17.13, 27.33], [-0.82, 2.28, 27.14], [0.92, 3.68, 26.29], [1.26, 5.98, 26.21], [-10.99, 13.2, 25.85], [-2.05, 3.78, 25.92], [-10.08, 15.44, 25.92], [3.05, 4.76, 25.57], [0.52, 1.71, 25.22], [-6.9, 15.31, 36.69], [-9.42, 12.26, 36.39], [-9.25, 14.56, 36.07], [-8.63, 8.91, 36.04], [-5.46, 11.09, 36.16], [-7.62, 11.05, 35.77], [-7.26, 13.33, 35.66], [-9.85, 10.41, 34.82], [-10.85, 12.87, 34.62], [-9.08, 14.29, 33.87], [-5.96, 10.82, 33.69], [-8.17, 11.12, 33.51], [-4.86, 12.95, 33.47], [-7.08, 13.24, 33.3], [-11.2, 11.21, 33.1], [-9.43, 12.65, 32.36], [-7.5, 9.35, 32.09], [-5.74, 10.78, 31.39], [-5.52, 13.07, 31.18], [-7.72, 13.34, 31.02], [-8.75, 10.89, 30.97], [-10.96, 11.16, 30.81], [-3.53, 12.02, 30.6], [-8.96, 14.88, 29.88], [-7.04, 11.59, 29.63], [-5.26, 13.03, 28.88], [-9.38, 11.0, 28.65], [-7.27, 15.6, 28.49], [-8.27, 13.11, 28.45], [-7.6, 7.65, 28.3], [-7.39, 9.95, 28.11], [-5.6, 11.37, 27.35], [-6.57, 13.82, 27.11], [-9.17, 10.88, 26.27], [-8.82, 13.18, 26.21], [-3.78, 11.77, 25.91], [-7.82, 15.32, 25.9], [-7.18, 9.67, 25.94], [-7.04, 11.95, 25.56], [-5.24, 13.25, 25.15]], "largest_force_eV_per_A": 0.032}, "run_times": ["structure search with the learned potential PET-MAD and D3 (156 atoms): 411 s on 16 vCPUs (AMD EPYC).", "r²SCAN+rVV10 potentials and edges of a bulk crystal in our DFT code (1 atoms): 4 s on 16 vCPUs (AMD EPYC).", "HSE06 band edges of a bulk crystal in our DFT code (1 atoms): 6 s on 16 vCPUs (AMD EPYC).", "r²SCAN+rVV10 relaxation of a slab in our DFT code, 7 runs (36 to 156 atoms): 40 to 1,042 s each on 16 vCPUs (AMD EPYC, Intel Xeon).", "r²SCAN+rVV10 single point of a slab in our DFT code, 7 runs (36 to 156 atoms): 26 to 553 s each on 16 vCPUs (AMD EPYC)."]}